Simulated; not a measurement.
{"series": "Adsorption of the hydrides of Si, P, S and Cl on amorphous Si₃N₄ with 4.3 F and 4.3 NH per nm²", "what_changes": "the element", "about": "These values are gathered from the members' own records, and the series may have further members that aren't given here. A pair of members is compared in the methods that have both. The methods disagree on it if two put it in opposite orders, each by more than any stated margin, and it's otherwise too close to tell if one is within that margin. Signs are counted likewise. A percentage is null where the mean size is within the margin. Agreement between methods doesn't show that they're right.", "quantities": [{"quantity": "adsorption energy, in eV", "methods_and_checks": ["Plane-wave PAW DFT, with one adsorbate in a periodic slab's cell. A learned potential proposed the poses, r²SCAN+rVV10 relaxed the best, and the other functionals took its lowest structure, which they relaxed again on metals and left as it was elsewhere, so another form may be lower in them. Each value is for the lowest structure found in which the adsorbate stays whole, counted from the clean slab and the free adsorbate, and is negative for binding. A member that reacted in every start, or in effect in its lowest structure, is missing. Reactions weren't searched for and no barrier was calculated, so a member with no remark on a lower product may be only metastable too. Members can also differ in their cell, as each one's coverage shows, and unlike surfaces in their slab's thickness and in how fully they're ended."], "members": [{"member": "SiH4", "note": "0.9 per nm²; no bond to the surface; counted from a metastable form of the clean slab; its class is unchecked against measurements", "r²SCAN+rVV10": -0.28, "rev-vdW-DF2": -0.27, "RPBE-D3": -0.3, "HSE06-D3": -0.37, "ωB97M-V": -0.33}, {"member": "PH3", "note": "0.9 per nm²; no bond to the surface; counted from a metastable form of the clean slab; its class is unchecked against measurements", "r²SCAN+rVV10": -0.35, "rev-vdW-DF2": -0.34, "RPBE-D3": -0.34, "HSE06-D3": -0.44, "ωB97M-V": -0.38}, {"member": "H2S", "note": "0.9 per nm²; hydrogen-bonded; counted from a metastable form of the clean slab; its class is unchecked against measurements", "r²SCAN+rVV10": -0.42, "rev-vdW-DF2": -0.4, "RPBE-D3": -0.42, "HSE06-D3": -0.49, "ωB97M-V": -0.39}, {"member": "HCl", "note": "0.9 per nm²; hydrogen-bonded; counted from a metastable form of the clean slab; its class is unchecked against measurements", "r²SCAN+rVV10": -0.48, "rev-vdW-DF2": -0.45, "RPBE-D3": -0.45, "HSE06-D3": -0.5, "ωB97M-V": -0.37}], "agreement": {"margin": 0.05, "all methods": {"on_each_member's_sign": {"agree": 4, "disagree": 0}, "on_each_pair's_order": {"agree": 1, "disagree": 0, "too_close_to_tell": 5}}, "rev-vdW-DF2 against r²SCAN+rVV10": {"on_each_member's_sign": {"agree": 4, "disagree": 0}, "on_each_pair's_order": {"agree": 5, "disagree": 0, "too_close_to_tell": 1}, "mean_difference": 0.0175, "mean_absolute_difference_as_percent_of_the_mean_size": 4.6, "mean_absolute_difference_in_changes_between_members_as_percent_of_their_mean_size": 10.4}, "RPBE-D3 against r²SCAN+rVV10": {"on_each_member's_sign": {"agree": 4, "disagree": 0}, "on_each_pair's_order": {"agree": 4, "disagree": 0, "too_close_to_tell": 2}, "mean_difference": 0.005, "mean_absolute_difference_as_percent_of_the_mean_size": 3.9, "mean_absolute_difference_in_changes_between_members_as_percent_of_their_mean_size": 23.9}, "HSE06-D3 against r²SCAN+rVV10": {"on_each_member's_sign": {"agree": 4, "disagree": 0}, "on_each_pair's_order": {"agree": 4, "disagree": 0, "too_close_to_tell": 2}, "mean_difference": -0.0675, "mean_absolute_difference_as_percent_of_the_mean_size": 17.6, "mean_absolute_difference_in_changes_between_members_as_percent_of_their_mean_size": 34.3}, "ωB97M-V against r²SCAN+rVV10": {"on_each_member's_sign": {"agree": 4, "disagree": 0}, "on_each_pair's_order": {"agree": 1, "disagree": 0, "too_close_to_tell": 5}, "mean_difference": 0.015, "mean_absolute_difference_as_percent_of_the_mean_size": 14.4, "mean_absolute_difference_in_changes_between_members_as_percent_of_their_mean_size": 80.6}}}]}